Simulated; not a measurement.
{"material": "amorphous Ge₄₀Se₆₀", "family": "chalcogenide glasses", "design": {"Ge": 40, "As": 0, "Sb": 0, "Si": 0, "Ga": 0, "chalcogens": {"Se": 100}}, "nominal_atomic_percent": {"Ge": 40, "Se": 60.0}, "method": "One small cell of this glass, which a learned potential quenched from the melt. r²SCAN-D3 in the DFT code relaxed the atoms without spin, in a cell whose volume the potential had set, and HSE06 was run on the result. A gap lies between a cell's highest filled and lowest empty levels at Γ. The gap without tail states leaves about four orbitals per hundred atoms out of each band. The formation energy is from the elements' crystals, with no correction. The quench is many orders of magnitude faster than any real melt's, and the glass has no hydrogen or pores, so a deposited film may be denser or lighter. This composition may crystallise or unmix when it is really melted. In tests r²SCAN-D3 lowered the potential's resting cells by 20 to 75 meV/atom, so the potential's structures are approximate.", "check_against_measurements": "None of these values has been checked against measurements.", "atoms_in_the_cell": {"Ge": 32, "Se": 48}, "shows_crystalline_order": false, "formation_energy_ev_per_atom": -0.172, "r2scan_gap_ev": 1.018, "r2scan_gap_without_tail_states_ev": 1.677, "hse06_gap_ev": 1.426, "hse06_gap_without_tail_states_ev": 2.161, "relaxation": {"converged": true, "steps": 22, "energy_change_ev": -3.509, "largest_force_left_ev_per_angstrom": 0.052}, "structure_from_the_learned_potential": {"cubic_cell_side_angstrom": 13.238, "positions_angstrom": {"Ge": [[1.791, 1.175, 5.541], [11.941, 11.12, 0.495], [11.807, 6.266, 12.305], [8.631, 7.983, 8.049], [3.349, 1.658, 9.166], [5.367, 6.679, 7.794], [4.752, 3.875, 10.778], [12.801, 3.901, 6.148], [6.722, 4.571, 4.564], [6.803, 1.303, 2.639], [0.684, 3.555, 2.886], [9.538, 6.043, 6.32], [11.349, 9.816, 5.992], [2.547, 8.99, 1.495], [11.726, 2.746, 12.9], [7.971, 1.837, 12.573], [3.451, 9.012, 9.891], [4.883, 11.385, 3.395], [9.449, 8.714, 11.839], [8.995, 12.386, 8.205], [2.481, 11.947, 8.538], [1.262, 8.145, 12.631], [12.803, 6.892, 7.452], [8.376, 1.174, 5.875], [6.007, 9.166, 0.864], [6.341, 8.228, 4.547], [6.567, 7.164, 11.326], [3.877, 7.647, 4.429], [1.766, 4.5, 0.042], [9.8, 9.342, 2.753], [10.634, 0.197, 11.332], [1.51, 10.718, 4.804]], "Se": [[8.425, 13.043, 10.525], [1.258, 9.561, 10.669], [2.588, 2.947, 4.173], [5.397, 1.615, 10.35], [0.331, 10.212, 6.81], [0.977, 8.898, 3.35], [0.719, 2.292, 0.659], [3.71, 0.582, 7.01], [8.957, 0.982, 3.578], [11.677, 2.236, 10.586], [6.602, 8.873, 6.865], [4.324, 7.817, 11.797], [0.773, 5.687, 11.4], [5.079, 0.425, 4.002], [4.685, 5.439, 5.588], [6.823, 5.04, 10.297], [6.255, 3.614, 2.447], [10.644, 11.16, 4.231], [10.283, 0.956, 0.432], [6.666, 0.202, 0.551], [3.143, 7.693, 7.949], [11.299, 4.776, 7.824], [7.589, 3.379, 6.448], [11.399, 7.474, 5.313], [4.585, 11.021, 9.445], [9.503, 10.85, 0.817], [7.832, 7.286, 0.128], [1.206, 5.714, 2.021], [7.068, 10.192, 3.234], [10.407, 6.749, 10.509], [11.873, 11.45, 11.257], [3.848, 10.517, 5.383], [7.492, 9.045, 10.145], [10.094, 10.114, 8.065], [2.983, 3.995, 9.177], [1.169, 5.607, 6.107], [10.791, 4.727, 0.55], [11.85, 3.396, 4.028], [4.432, 7.403, 1.946], [7.987, 6.528, 3.915], [10.339, 0.801, 7.184], [0.264, 1.888, 7.196], [4.122, 4.164, 13.063], [1.803, 0.317, 10.272], [12.202, 8.321, 0.302], [7.103, 12.592, 6.792], [0.953, 12.849, 3.934], [3.676, 11.157, 1.335]]}}, "structure_relaxed_by_dft": {"cubic_cell_side_angstrom": 13.238, "positions_angstrom": {"Ge": [[1.752, 1.309, 5.723], [11.904, 10.994, 0.372], [11.837, 6.085, 12.345], [8.758, 7.921, 7.848], [3.287, 1.742, 9.202], [5.42, 6.697, 7.697], [4.822, 3.861, 10.793], [12.793, 3.945, 6.474], [6.7, 4.667, 4.611], [6.719, 1.457, 2.663], [0.274, 3.247, 2.838], [9.952, 5.577, 6.111], [11.421, 9.69, 5.865], [2.405, 9.352, 1.361], [12.04, 2.546, 12.853], [8.284, 1.828, 12.753], [3.62, 9.057, 9.834], [4.742, 11.578, 3.375], [9.589, 8.727, 11.83], [8.53, 12.169, 8.225], [2.62, 11.87, 8.579], [1.487, 8.003, 12.577], [12.844, 7.013, 7.577], [8.251, 1.082, 5.835], [5.926, 9.321, 0.733], [6.259, 8.216, 4.545], [6.71, 7.071, 11.298], [3.784, 7.699, 4.401], [1.76, 4.376, 13.164], [9.594, 9.512, 2.774], [10.643, 0.11, 11.436], [1.449, 10.827, 4.788]], "Se": [[8.354, 13.222, 11.064], [1.415, 9.517, 10.613], [2.291, 3.101, 4.324], [5.415, 1.626, 10.272], [0.292, 10.363, 6.798], [0.869, 9.178, 3.224], [1.091, 2.097, 0.098], [3.702, 0.659, 7.071], [8.861, 1.021, 3.546], [11.507, 2.18, 10.587], [6.655, 8.889, 6.814], [4.385, 7.541, 11.549], [0.536, 5.22, 11.238], [4.912, 0.631, 3.903], [4.64, 5.457, 5.55], [7.002, 4.827, 10.585], [6.288, 3.778, 2.476], [10.798, 11.111, 4.094], [10.862, 0.71, 0.589], [6.573, 0.485, 0.57], [3.256, 7.858, 7.805], [11.415, 4.903, 8.162], [7.48, 3.334, 6.423], [11.611, 7.414, 5.22], [4.769, 11.095, 9.654], [9.474, 10.879, 0.78], [7.728, 7.454, 0.189], [1.334, 5.383, 1.995], [6.849, 10.173, 3.1], [10.22, 6.52, 10.739], [11.792, 11.359, 11.113], [3.783, 10.632, 5.347], [7.661, 8.862, 9.979], [10.184, 9.954, 7.878], [3.087, 4.136, 9.174], [1.252, 5.55, 6.479], [11.078, 4.436, 0.671], [11.392, 3.94, 4.585], [4.237, 7.707, 1.828], [7.961, 6.618, 3.935], [10.022, 0.703, 7.297], [0.174, 1.841, 7.371], [4.128, 4.296, 13.033], [1.784, 0.314, 10.221], [12.353, 8.175, 0.267], [6.874, 12.515, 6.427], [1.116, 13.02, 3.994], [3.528, 11.485, 1.353]]}}, "run_times": ["a learned potential's quench at 0.5 K/ps in LAMMPS, 4 melts to a run, 4 runs (400 atoms): 4,548 to 4,678 s each on 4 vCPUs (Intel Xeon).", "a learned potential's quench of 6 small cells in LAMMPS (80 atoms): 173 s on 4 vCPUs (Intel Xeon).", "r²SCAN-D3 relaxation, 6 runs (80 atoms): 152 to 451 s each on 16 vCPUs (AMD EPYC, Intel Xeon).", "r²SCAN-D3 single point, 6 runs (80 atoms): 10 to 45 s each on 16 vCPUs (AMD EPYC, Intel Xeon).", "HSE06 single point, 6 runs (80 atoms): 27 to 48 s each on 16 vCPUs (AMD EPYC, Intel Xeon)."]}